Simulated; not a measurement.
{"formula": "CsGeAsCl6", "space_group": "P312", "property": "effective masses", "method": {"name": "r²SCAN+rVV10 without spin–orbit coupling or phonons, as the bare bands' conductivity masses, averaged over each edge's carriers at 300 K", "program": "The DFT code and BoltzTraP2 26.3.1", "known_error": "We have no test on bands as narrow as its holes', whose masses depend strongly on the functional, and whose real carriers often hop as small polarons, while in our tests the electrons' masses of 12 semiconductors were 8% off HSE06's."}, "notes": ["A carrier's mass is the harmonic mean over directions.", "The distance to the next band is the least at one k-point, among the states within 0.1 eV of the edge.", "A density-of-states mass gives the effective density of states at 300 K, and can lie under the conductivity mass where a band isn't parabolic.", "Coordinates of k are in the reciprocal axes of the conventional cell.", "The remaining notes are on the crystal's structure and ground state.", "The gap of a halide in r²SCAN+rVV10 is typically 25 to 35% too narrow, by our tests."], "structure": {"cell": {"a": 6.649, "c": 7.763}, "sites": [["Cs", "1a", 0, 0, 0], ["Ge", "1d", "1/3", "2/3", 0.5], ["As", "1f", "2/3", "1/3", 0.5], ["Cl", "6l", 0.3748, 0.018, 0.6906]], "relaxed_in": "r²SCAN+rVV10", "starting_structure": "a guess, made by putting other elements into a known structure and scaling its cell"}, "values": {"electron_mass_mₑ": 1.3, "electron_masses_by_direction_mₑ": {"in the ab plane": 1.1, "along c": 2.4}, "electron_density_of_states_mass_mₑ": 1.2, "effective_density_of_conduction_states_at_300_K_per_cm3": 3.1e+19, "conduction_bottom_at": "A", "distance_to_the_next_conduction_band_eV": 0.29, "hole_mass_mₑ": 26, "hole_masses_by_direction_mₑ": {"in the ab plane": 25, "along c": 30}, "hole_density_of_states_mass_mₑ": 24, "effective_density_of_valence_states_at_300_K_per_cm3": 2.9e+21, "valence_top_at": "near k = (0.17, 0.17, 0.5)", "distance_to_the_next_valence_band_eV": 0.4}, "ground_state": {"method": "r²SCAN+rVV10", "program": "dft", "energy_above_hull_meV_per_atom": 156, "magnetic_order": "none"}, "run_times": {"this_property": ["r²SCAN+rVV10 single point with band energies, 3 runs (9 atoms, 48 k-points): from 11 s (bands at 1 k-point) to 20 s (bands at 29 k-points) on 4 vCPUs, summing to 43 s.", "r²SCAN+rVV10 single point with band energies, 3 runs (9 atoms, 48 k-points): from 14 s (bands at 132 k-points) to 29 s (bands at 320 k-points) on 16 vCPUs (Intel Xeon), summing to 62 s.", "BoltzTraP2, band interpolation and Boltzmann transport (9 atoms, 5 bands, 154 irreducible k-points): 3 s on 4 vCPUs (AMD EPYC).", "Together these used 20 vCPU-minutes."]}}